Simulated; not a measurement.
{"material": "Fm-3m CaF₂(111) on P6₃mc ZnS(0001)A [4H polytype]", "family": "junctions of semiconductors and insulators", "design": {"substrate": "ZnS P6_3mc", "film": "CaF2", "fit": 1}, "method": "One abrupt interface between two stoichiometric slabs in vacuum, at 0 K, with the film strained to the substrate. Indices are on the axes of each space group's standard setting. Each crystal was relaxed beforehand in r²SCAN+rVV10 in VASP. The learned potential PET-MAD ranked its faces and endings, and with D3 chose the arrangement, and but for magnetic metals and some other magnets set the film's thinning and inner displacements and each slab's far face, which DFT holds as they are. r²SCAN+rVV10 in our DFT code (PAW, 480 eV, dipole correction) relaxed up to 6 Å on each side of the interface, and the same atoms of each slab alone, for up to three pairs of endings. The values are those of the pair with the highest work of separation less the cost of its two cuts, which is the potential's less what the bare slabs gain in DFT. A further search with PET-MAD and D3 then tried ZnS(0001)A with a further neutral ending. Its best pair of endings was relaxed in the same way, with its next if that was within 0.5 J/m², unless the potential put them over 1.5 J/m² behind the first search's best. They're ranked against single points of the first search's leading pair on that build, whose relaxed bare film they use where they share it. In that ranking the cuts' costs are from the bare slabs' DFT energies. Any lead of under 0.4 J/m² then counts as a tie, as does one against a further pair that rests on the cost of a slab whose two faces are unlike. Band edges are those of the unstrained bulk crystals in HSE06, plus any spin–orbit shift, lined up by the atoms' potentials in each slab's middle, and followed to the interface along any field there. The spin–orbit shifts of ZnS are from r²SCAN in VASP.", "check_against_measurements": {"summary": "The valence offsets were compared with published measurements on 103 pairs, whatever face was measured, and the conduction offsets on 40, many of them derived from measured gaps. They were 0.91 and 0.93 eV off (root mean square). Half of the valence offsets were within 0.38 eV, but 19 missed by over 1 eV, and the worst by 3.9 eV. Sorted afterwards, those with a face that is said to be made neutral by a partly filled plane, or with a warning of a field, did no better than predicting no change, and those with a gap of over 6 eV were about 1.2 eV off. The work and the dipole are unchecked. About a fifth of the library was added after this comparison: most of its magnets, ordered alloys and semimetals, every crystal of over 24 atoms, and those with Pr, Nd or a noble gas.", "properties": {"valence offset": {"bar": "missed, with a mean error in a change of 0.92 eV, against a bar of 0.35 and 1.76 for predicting no change", "least_change_taken_as_resolved": "0.95 eV"}, "conduction offset": {"bar": "missed, with a mean error in a change of 0.70 eV, against a bar of 0.35 and 1.42 for predicting no change", "least_change_taken_as_resolved": "0.95 eV"}}}, "known_limit": "Our DFT code often warns that a k-mesh, which is shifted off Γ, lacks the crystal's symmetry. For 107 bulk crystals with that warning, the HSE06 gaps were within 0.1 eV of VASP's. Its effect on the slabs is untested.", "warnings": ["Nothing tests how far the two crystals would react in time, or whether this interface could be grown. Other faces, endings or oxygen contents can give very different values."], "caution": "Some of these results are doubtful; see the notes after them.", "substrate": {"formula": "ZnS", "space_group": "P6_3mc", "lattice_lengths_A": [3.796, 3.796, 12.425], "face": "(0001)A", "cells_in_the_ending": 4, "outer_planes_before_relaxing": "Zn₃, S₄ at 0.8 Å", "on_the_relaxed_bare_face": "each element's outermost atom lies at a depth of 0.0 Å for Zn and 0.1 Å for S", "hse06_gap_eV": 3.44, "r2scan_rvv10_gap_without_spin_orbit_coupling_eV": 2.74, "spin_orbit_coupling_included": true, "bare_ionisation_energy_eV": 6.15, "bare_electron_affinity_eV": 2.71}, "film": {"formula": "CaF2", "space_group": "Fm-3m", "lattice_lengths_A": [5.427, 5.427, 5.427], "face": "(111)", "cells_in_the_ending": 1, "outer_planes_before_relaxing": "F, Ca at 0.8 Å, F at 1.6 Å", "on_the_relaxed_bare_face": "each element's outermost atom lies at a depth of 0.0 Å for F and 0.8 Å for Ca", "note": "The lattice lengths are the unstrained crystal's, and the bare levels the strained film's.", "hse06_gap_eV": 9.49, "r2scan_rvv10_gap_without_spin_orbit_coupling_eV": 7.94, "spin_orbit_coupling_included": false, "bare_ionisation_energy_eV": 9.71, "bare_electron_affinity_eV": 0.22}, "fit": "4 cells of CaF₂(111) on 4 of ZnS(0001)A, with [01-1] along [11-20], in 49.9 Å² and 136 atoms; the film is strained by −1.1% and −1.1% in the plane and +1.2% along its normal", "values": {"valence_offset_eV": -4.48, "conduction_offset_eV": 1.57, "work_of_separation_J_per_m2": 0.68, "shortest_distance_across_A": 2.15, "interface_dipole_eV": -0.91, "alignment": "straddling (type I), with the lower conduction edge in ZnS and the higher valence edge in ZnS"}, "standard_errors": {}, "definitions": {"valence_offset_eV": "The film's valence edge less the substrate's.", "conduction_offset_eV": "The film's conduction edge less the substrate's.", "work_of_separation_J_per_m2": "The energy to part the interface into two relaxed slabs, with the film still strained.", "shortest_distance_across_A": "The shortest distance between an atom of the substrate and one of the film.", "interface_dipole_eV": "How far joining raises the film's levels against the substrate's, from where a common vacuum level puts them."}, "search": ["the learned potential PET-MAD, with D3's dispersion, relaxed 32 placings of 2 pairs of endings in its first search and 32 more in its further one, and has a work of separation of 0.80 J/m² for the reported placing", "ZnS(0001)A is made neutral by a partly filled outer plane, and ends, before relaxing and in 4 cells of its face, in Zn₃, S₄ at 0.8 Å", "CaF₂ ends, before relaxing and in one cell of its face, in F, Ca at 0.8 Å, F at 1.6 Å", "this ZnS is the 4H polytype, with four planes of anions to a repeat"], "other_endings": ["in the same functional, on the earlier build, with ZnS ending in S, Zn₄ at 2.3 Å, which ranks 0.58 J/m² behind: valence offset −3.79 eV, conduction offset +2.26 eV, dipole −0.97 eV and work of separation 0.23 J/m², with a bare ionisation energy of 6.93 eV for ZnS and F–Zn nearest across (its joined cell's furthest atom, of S, moved 2.18 Å; less sure, for a rearranged joined cell and a rearranged bare slab)", "in the same functional, on the earlier build, with ZnS ending in S, Zn₄ at 2.3 Å, in a second arrangement of those planes, which ranks 0.66 J/m² behind: valence offset −3.89 eV, conduction offset +2.16 eV, dipole −1.10 eV and work of separation 0.19 J/m², with a bare ionisation energy of 6.96 eV for ZnS and F–Zn nearest across (its joined cell's furthest atom, of S, moved 2.34 Å; less sure, for a rearranged joined cell and a rearranged bare slab)"], "bonding": "shortest distance across 2.15 Å (F–Zn, the film's atom first); contacts within 1.17 times their covalent radii and 0.7 Å of both atoms' shortest: Ca–S 6.0 per nm² at 3.20 Å", "structure": {"cell_A": [[7.592, 0.0, 0.0], [-3.796, 6.575, 0.0], [0.0, 0.0, 56.0]], "symbols": "Zn S S S S Zn Zn Zn Zn S S S S Zn Zn Zn Zn S S S S Zn Zn Zn Zn S S S S Zn Zn Zn Zn S S S S Zn Zn Zn Zn S S S S Zn Zn Zn Zn S S S S Zn Zn Zn Zn S S S S Zn Zn Zn F Ca F F Ca F F Ca F F Ca F F Ca F F Ca F F Ca F F Ca F F Ca F F Ca F F Ca F F Ca F F Ca F F Ca F F Ca F F Ca F F Ca F F Ca F F Ca F F Ca F F Ca F F Ca F F Ca F F Ca F", "substrate_atoms": 64, "positions_from_the_learned_potential_A": [[0.0, 2.19, 6.63], [-0.0, 0.12, 7.68], [-1.8, 3.23, 7.68], [3.79, 0.01, 7.39], [1.79, 3.24, 7.68], [1.79, 5.55, 8.3], [3.79, 2.08, 8.3], [-1.8, 5.54, 8.3], [-0.01, 2.2, 9.0], [1.89, 5.49, 10.71], [3.8, 2.19, 10.71], [-1.89, 5.48, 10.71], [0.0, 2.2, 11.17], [3.8, 6.48, 11.59], [5.61, 3.34, 11.59], [3.8, 0.0, 11.56], [1.98, 3.34, 11.59], [0.0, 0.0, 13.91], [-1.9, 3.29, 13.91], [0.0, 6.57, 13.91], [1.9, 3.29, 13.91], [5.69, 1.1, 14.69], [3.8, 4.38, 14.69], [1.9, 1.1, 14.69], [0.0, 4.38, 14.69], [5.69, 1.1, 17.02], [3.8, 4.38, 17.02], [1.9, 1.1, 17.02], [0.0, 4.38, 17.02], [0.0, 0.0, 17.8], [-1.9, 3.29, 17.8], [0.0, 6.57, 17.8], [1.9, 3.29, 17.8], [0.0, 0.0, 20.12], [-1.9, 3.29, 20.12], [0.0, 6.57, 20.12], [1.9, 3.29, 20.12], [1.9, 5.48, 20.9], [3.8, 2.19, 20.9], [-1.9, 5.48, 20.9], [0.0, 2.19, 20.9], [1.9, 5.48, 23.23], [3.8, 2.19, 23.23], [-1.9, 5.48, 23.23], [0.0, 2.19, 23.23], [0.0, 0.0, 24.01], [-1.9, 3.29, 24.01], [0.0, 6.57, 24.01], [1.9, 3.29, 24.01], [0.0, 0.0, 26.3], [5.68, 3.28, 26.33], [3.8, 0.02, 26.33], [1.91, 3.28, 26.33], [5.72, 1.08, 27.16], [3.8, 4.41, 27.16], [1.87, 1.08, 27.16], [0.0, 4.38, 27.06], [5.85, 1.02, 29.46], [3.81, 4.56, 29.46], [1.76, 1.02, 29.46], [0.01, 4.39, 29.4], [5.6, 3.24, 29.73], [3.8, 0.12, 29.73], [2.01, 3.24, 29.73], [1.92, 1.12, 49.37], [3.82, 0.02, 48.54], [3.82, 2.21, 47.73], [3.81, 0.02, 46.19], [3.81, 2.2, 45.39], [1.92, 1.11, 44.58], [3.81, 2.21, 43.01], [1.92, 1.11, 42.21], [3.81, 0.02, 41.41], [1.92, 1.11, 39.84], [3.81, 0.02, 39.04], [3.81, 2.21, 38.24], [3.81, 0.02, 36.65], [3.81, 2.2, 35.87], [1.91, 1.11, 35.03], [3.81, 2.2, 33.45], [1.88, 1.09, 32.71], [3.81, 0.0, 31.86], [3.81, 4.4, 49.37], [-1.88, 3.3, 48.54], [-1.88, 5.5, 47.73], [-1.88, 3.3, 46.19], [-1.88, 5.49, 45.39], [3.81, 4.4, 44.58], [-1.88, 5.49, 43.01], [3.81, 4.4, 42.21], [-1.88, 3.3, 41.41], [3.81, 4.4, 39.84], [-1.88, 3.3, 39.04], [-1.88, 5.49, 38.24], [-1.89, 3.3, 36.64], [-1.88, 5.49, 35.89], [3.81, 4.4, 35.03], [-1.84, 5.47, 33.5], [3.81, 4.43, 32.71], [-1.87, 3.31, 31.86], [5.71, 1.12, 49.37], [0.02, 0.02, 48.54], [0.02, 2.21, 47.73], [0.02, 0.02, 46.19], [0.02, 2.2, 45.39], [5.71, 1.11, 44.58], [0.02, 2.21, 43.01], [5.71, 1.11, 42.21], [0.02, 0.02, 41.41], [5.71, 1.11, 39.84], [0.02, 0.02, 39.04], [0.02, 2.21, 38.24], [0.02, 0.01, 36.65], [0.02, 2.2, 35.89], [5.72, 1.11, 35.03], [0.02, 2.25, 33.5], [5.74, 1.09, 32.71], [0.02, 0.01, 32.07], [0.02, 4.4, 49.37], [1.92, 3.3, 48.54], [1.92, 5.5, 47.73], [1.92, 3.3, 46.19], [1.91, 5.49, 45.39], [0.02, 4.4, 44.58], [1.92, 5.49, 43.01], [0.02, 4.4, 42.21], [1.92, 3.3, 41.41], [0.02, 4.4, 39.84], [1.92, 3.3, 39.04], [1.92, 5.49, 38.24], [1.92, 3.3, 36.65], [1.92, 5.49, 35.89], [0.02, 4.4, 35.07], [1.87, 5.47, 33.5], [0.02, 4.4, 32.75], [1.9, 3.3, 31.86]], "relaxed_positions_A": [[0.0, 2.19, 6.63], [-0.0, 0.12, 7.68], [-1.8, 3.23, 7.68], [3.79, 0.01, 7.39], [1.79, 3.24, 7.68], [1.79, 5.55, 8.3], [3.79, 2.08, 8.3], [-1.8, 5.54, 8.3], [-0.01, 2.2, 9.0], [1.89, 5.49, 10.71], [3.8, 2.19, 10.71], [-1.89, 5.48, 10.71], [0.0, 2.2, 11.17], [3.8, 6.48, 11.59], [5.61, 3.34, 11.59], [3.8, 0.0, 11.56], [1.98, 3.34, 11.59], [0.0, 0.0, 13.91], [-1.9, 3.29, 13.91], [0.0, 6.57, 13.91], [1.9, 3.29, 13.91], [5.69, 1.1, 14.69], [3.8, 4.38, 14.69], [1.9, 1.1, 14.69], [0.0, 4.38, 14.69], [5.69, 1.1, 17.02], [3.8, 4.38, 17.02], [1.9, 1.1, 17.02], [0.0, 4.38, 17.02], [0.0, 0.0, 17.8], [-1.9, 3.29, 17.8], [0.0, 6.57, 17.8], [1.9, 3.29, 17.8], [0.0, 0.0, 20.12], [-1.9, 3.29, 20.12], [0.0, 6.57, 20.12], [1.9, 3.29, 20.12], [1.9, 5.48, 20.9], [3.8, 2.19, 20.9], [-1.9, 5.48, 20.9], [0.0, 2.19, 20.9], [1.9, 5.48, 23.23], [3.8, 2.19, 23.23], [-1.9, 5.48, 23.23], [0.0, 2.19, 23.23], [0.0, 0.0, 24.01], [-1.9, 3.29, 24.01], [0.0, 6.57, 24.01], [1.9, 3.29, 24.01], [0.0, 0.01, 26.31], [5.68, 3.29, 26.34], [3.8, 0.02, 26.34], [1.92, 3.29, 26.34], [5.73, 1.09, 27.16], [3.8, 4.42, 27.16], [1.87, 1.09, 27.17], [0.01, 4.39, 27.05], [5.85, 1.02, 29.49], [3.8, 4.56, 29.49], [1.76, 1.02, 29.49], [0.01, 4.39, 29.43], [5.6, 3.24, 29.73], [3.8, 0.13, 29.73], [2.01, 3.24, 29.73], [1.91, 1.11, 49.33], [3.81, 0.01, 48.5], [3.81, 2.21, 47.69], [3.81, 0.01, 46.15], [3.81, 2.2, 45.35], [1.91, 1.11, 44.54], [3.81, 2.2, 42.97], [1.91, 1.11, 42.17], [3.81, 0.01, 41.37], [1.91, 1.11, 39.8], [3.81, 0.01, 39.0], [3.81, 2.2, 38.19], [3.81, 0.02, 36.63], [3.81, 2.2, 35.82], [1.9, 1.1, 35.02], [3.81, 2.2, 33.46], [1.88, 1.09, 32.69], [3.81, 0.01, 31.88], [3.81, 4.4, 49.33], [-1.88, 3.3, 48.5], [-1.88, 5.49, 47.69], [-1.89, 3.3, 46.15], [-1.89, 5.49, 45.35], [3.81, 4.39, 44.54], [-1.89, 5.49, 42.97], [3.81, 4.39, 42.17], [-1.89, 3.3, 41.37], [3.81, 4.39, 39.8], [-1.89, 3.3, 39.0], [-1.89, 5.49, 38.19], [-1.89, 3.29, 36.63], [-1.89, 5.49, 35.84], [3.81, 4.4, 35.02], [-1.84, 5.46, 33.5], [3.81, 4.43, 32.68], [-1.89, 3.3, 31.88], [5.7, 1.11, 49.33], [0.01, 0.01, 48.5], [0.01, 2.21, 47.69], [0.01, 0.01, 46.15], [0.01, 2.2, 45.35], [5.71, 1.11, 44.54], [0.01, 2.2, 42.97], [5.71, 1.11, 42.17], [0.01, 0.01, 41.37], [5.71, 1.11, 39.8], [0.01, 0.01, 39.0], [0.01, 2.2, 38.19], [0.01, 0.01, 36.64], [0.01, 2.2, 35.84], [5.71, 1.1, 35.02], [0.01, 2.26, 33.5], [5.73, 1.09, 32.68], [0.01, 0.01, 32.13], [0.01, 4.4, 49.33], [1.91, 3.3, 48.5], [1.91, 5.49, 47.69], [1.91, 3.3, 46.15], [1.91, 5.49, 45.35], [0.01, 4.39, 44.54], [1.91, 5.49, 42.97], [0.01, 4.39, 42.17], [1.91, 3.3, 41.37], [0.01, 4.39, 39.8], [1.91, 3.3, 39.0], [1.91, 5.49, 38.19], [1.92, 3.29, 36.63], [1.91, 5.49, 35.84], [0.01, 4.39, 35.07], [1.86, 5.46, 33.5], [0.01, 4.39, 32.71], [1.91, 3.3, 31.88]], "largest_force_eV_per_A": 0.066}, "notes_on_the_results": {"warnings": ["ZnS's bare levels, and so the dipole, are those of its partly filled plane, and may be far from a real surface's. So may the line-up, where the crystals hardly bond.", "The comparison with measurements was made on an earlier build than this pair's runs, and wasn't repeated on theirs."]}, "run_times": ["structure search with the learned potential PET-MAD and D3 (136 atoms): 394 s on 16 vCPUs (AMD EPYC).", "r²SCAN+rVV10 potentials and edges of a bulk crystal in our DFT code, 2 runs (3 to 8 atoms): 7 to 9 s each on 16 vCPUs (AMD EPYC, Intel Xeon).", "HSE06 band edges of a bulk crystal in our DFT code, 2 runs (3 to 8 atoms): 5 to 20 s each on 16 vCPUs (Intel Xeon).", "r²SCAN+rVV10 relaxation of a slab in our DFT code, 5 runs (64 to 136 atoms): 109 to 1,198 s each on 16 vCPUs (AMD EPYC, Intel Xeon).", "r²SCAN+rVV10 single point of a slab in our DFT code, 5 runs (64 to 136 atoms): 38 to 214 s each on 16 vCPUs (AMD EPYC).", "structure search with the learned potential PET-MAD and D3 (136 atoms): 423 s on 16 vCPUs (AMD EPYC).", "r²SCAN+rVV10 single point of a slab in our DFT code, 3 runs (64 to 136 atoms): 69 to 409 s each on 16 vCPUs (Intel Xeon).", "r²SCAN+rVV10 single point of a slab in our DFT code, 2 runs (64 to 72 atoms): 62 to 176 s each on 8 vCPUs (AMD EPYC, Intel Xeon).", "potentials and band edges of a bulk crystal in our DFT code, in r²SCAN+rVV10, 2 runs (3 to 8 atoms): 7 to 14 s each on 16 vCPUs (AMD EPYC, Intel Xeon).", "r²SCAN+rVV10 relaxation of a slab in our DFT code (136 atoms): 668 s on 32 vCPUs (Intel Xeon).", "r²SCAN+rVV10 relaxation of a slab in our DFT code (64 atoms): 35 s on 16 vCPUs (AMD EPYC).", "energies of bare slabs, with their faces cut and relaxed, in the learned potential PET-MAD with D3 (64 atoms): 67 s on 4 vCPUs (AMD EPYC).", "HSE06 band edges of ZnS, at listed points and over the zone, in our DFT code (8 atoms): 13 s on 16 vCPUs (AMD EPYC).", "HSE06 band edges of CaF₂, at listed points and over the zone, in our DFT code (3 atoms): 7 s on 16 vCPUs (AMD EPYC)."]}